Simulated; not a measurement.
{"formula": "La2Ta2O7F2", "space_group": "C2/m", "property": "band gap", "method": {"name": "HSE06, without phonons or spin–orbit coupling, but for the values that name the coupling", "program": "dft"}, "notes": ["HSE06's band edges were sought on its k-mesh, at points where the ground state's bands lie at or near their edges, and where its own levels pointed to a narrower gap. So a place that symmetry doesn't fix is usually taken from those bands, and is only rough.", "The change that spin–orbit coupling makes to the gap is from HSE06 made self-consistent with it.", "Coordinates of k are in the reciprocal axes of the conventional cell."], "values": {"band_gap_eV": 4.65, "gap_type": "indirect", "valence_top_at": "near k = (0, 0.47, 0)", "conduction_bottom_at": "zone-boundary point k = (1, 0, −0.5)", "least_direct_gap_eV": 5.04, "least_direct_gap_at": "Γ", "band_gap_with_spin_orbit_eV": 4.61, "least_direct_gap_with_spin_orbit_eV": 4.97}, "structure": {"cell": {"a": 15.532, "b": 3.915, "c": 6.719, "beta": 114.54}, "sites": [["La", "4i", 0.2991, 0, 0.3013], ["Ta", "4i", 0.0377, 0, 0.3073], ["O", "2a", 0, 0, 0], ["O", "4i", 0.0823, 0, 0.6634], ["O", "4i", 0.1757, 0, 0.4279], ["O", "4i", 0.4531, 0, 0.6588], ["F", "4i", 0.2884, 0, 0.9193]], "relaxed_in": "r²SCAN", "starting_structure": "a guess, made by putting other elements into another crystal's structure, and relaxing or resizing it with learned potentials"}, "ground_state": {"method": "r²SCAN", "program": "dft", "energy_above_hull_meV_per_atom": 0, "band_gap_eV": 3.61, "band_gap_with_spin_orbit_eV": 3.57, "magnetic_order": "none"}, "notes_on_the_results": {"on_the_method": {"known_error": "In our tests on 35 oxides of early transition metals to which it gave over 4 eV, HSE06's gap was always wider than the measured one, mostly an edge of absorption, by 1.0 eV on average."}}, "run_times": {"this_property": ["HSE06 single point with band energies, 2 runs (13 atoms, 36 k-points): 15 s (bands at 4 k-points) and 15 s (bands at 2 k-points) on 16 vCPUs (AMD EPYC).", "HSE06+SOC single point with band energies (13 atoms, 36 k-points, bands at 2 k-points): 97 s on 16 vCPUs (AMD EPYC).", "Together these used 34 vCPU-minutes."]}}